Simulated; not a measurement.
{"reaction": "Mo(EtCp)2 + SiH4 → MoH(EtCp)2(SiH3)", "what": "Oxidative addition in the gas: the metal inserts into the Si–H bond of SiH4.", "abbreviations": {"EtCp": "ethylcyclopentadienyl, C7H9"}, "about": "One reaction of two uncharged molecules in the gas. The first is a precursor for atomic layer or chemical vapour deposition, a fragment of one or the product of its earlier exchanges, and the other a co-reactant, etchant, by-product or radical that it may meet. Such reactions run where doses overlap, and are only analogues of those on a surface. The reaction was listed by rule, so the same pair may react faster in another way, and its molecules may never have been made. Each is taken as a monomer, though some, such as BH3 and many of Al's, dimerise. Formulas show which atoms are joined, and no multiple bonds.", "method": {"program": "PySCF 2.15.1, in Gaussian basis sets with density fitting. Elements beyond Kr have scalar-relativistic core potentials, and lighter ones no relativity.", "search": "The learned potential OrbMol-v2 searched each molecule's shapes, conformers and spins. It sought the path from random guesses with the bonds half made, and by drawing the free molecules together, and followed each saddle down on both sides. Isomers of one complex are taken to interconvert freely.", "structures": "The lowest few forms of each molecule and the lowest path's saddles were relaxed in ωB97X-D3(BJ), in def2-TZVP with def2-SVP on C and H. So were that path's intermediates, and the reactants' complex and the deepest one where the potential binds them by over 34 kJ/mol, in one whole spin. That functional also gave the harmonic vibrations (by finite differences), the dipoles, the Mayer bond orders and the Hirshfeld charges, whose free atoms are spherical, spin-restricted Hartree–Fock ones.", "energies": "Single points on those structures in def2-TZVPD, with no counterpoise correction. ωB97M-V is the main method, and each molecule has the spin that is lowest in it. Open shells are unrestricted, and so is a singlet saddle, pair's complex or molecule with a partly filled d shell, where ωB97X-D3(BJ) finds that lower. Those states were tested for stability only in that functional, from which the others start. The d⁰ molecules of Cr, Ru and Os were tested too, unless a doubt says otherwise, but are taken as open shells only where all four functionals prefer that by 8 kJ/mol or more, since exact exchange favours it. Other singlet molecules are restricted and untested. r²SCAN has no exact exchange, and usually puts barriers too low. Spin–orbit coupling is left out, but for the levels of free O, OH and halogen atoms, which are from separate first-order PBE0 runs in our DFT code.", "thermal_terms": "Ideal gases at 1 bar, of rigid rotors with unscaled harmonic vibrations, each in one conformer. The entropy of modes under about 100 cm⁻¹ is damped by Grimme's formula. All the methods share these terms.", "rates": "Transition-state theory from the free reactants over each saddle, with Eckart's tunnelling. That is in series with their meeting, as hard spheres 5 Å across, and with the products' parting, by detailed balance with such a meeting (or for a single product, with its falling apart at kT/h). They're forward rates, in the limit of high pressure, with any complex in a steady state. An error of 10 kJ/mol changes one eightfold at 300 °C. The shared entropies' error can be tenfold too, and isn't in the spread."}, "known_errors": ["Against measurements on small molecules, ωB97M-V missed three of our five marks. Its reaction enthalpies are off by 7 kJ/mol on average (8%) in 27 cases with no transition metal, which passed, and by 20 (24%) in 14 with one, which missed. Its 16 rates of abstraction are off threefold on average, which passed. Its 12 other rates are off twentyfold, and their changes between like cases by 106%, which missed. The worst are its only two of transition metals: Ti(NMe2)4 with NH3 is ten million times too slow, for no known reason, and Fe(CO)4 with H2, which changes spin, 20,000 times too fast. Its 20 activation energies are off by 7 kJ/mol (42%), which missed. In that order CCSD(T), which lacks that Ti case, is off by 6%, 16%, elevenfold, eightfold and 21%. Four more cases have no calculated rate. Nearly all the rates are of silanes and germanes, and none is of Mo, W, Ru, Rh or Ir, nor of an exchange between centres, a silylation, an addition to an oxo or a transfer of O.", "In 47 random cases with a rate, most of them small, a separate search from other random starts gave one over ten times higher in 1 (2%), by 300,000 times, and over ten times lower in 2.", "DFT refines only the potential's lowest saddle for a stage, unless that fails. "], "molecules": {"Mo(EtCp)2": {"spin": "triplet", "other_spins_over_it_kJ_mol": {"singlet, as one determinant that mixes spins (⟨S²⟩ is 0.99 in ωB97M-V), so the pure spin's gap can be twice this": {"ωB97M-V": 29.4, "PW6B95-D3(BJ)": 28.2, "PBE0-D3(BJ)": 30.3, "r²SCAN-D4": 33.1}}, "charges_e": ["Mo +0.36"], "dipole_D": 1.06, "symmetry_number": 2}, "SiH4": {"spin": "singlet", "reacting_bonds": ["Si–H 1.48 Å, order 0.96"], "charges_e": ["Si +0.29"], "dipole_D": 0.0, "symmetry_number": 12}, "MoH(EtCp)2(SiH3)": {"spin": "singlet", "reacting_bonds": ["Mo–Si 2.48 Å, order 0.90", "Mo–H 1.68 Å, order 0.76"], "charges_e": ["Mo +0.32"], "dipole_D": 3.56, "symmetry_number": 1}}, "the_parted_bond_in_the_product": "Si–H 2.36 Å, order 0.08", "reaction_enthalpy_at_298_K_kJ_mol": {"ωB97M-V": -137.8, "PW6B95-D3(BJ)": -151.8, "PBE0-D3(BJ)": -149.0, "r²SCAN-D4": -144.1, "range": "14.0 kJ/mol, 10% of their mean size", "signs": "agree"}, "of_which_zero_point_kJ_mol": 16.1, "reaction_entropy_at_298_K_J_mol_K": -177.8, "ωB97M-V_reaction_free_energy_at_1_bar_kJ_mol": {"100 °C": -71.6, "200 °C": -54.1, "300 °C": -36.8, "400 °C": -19.6}, "paths": [{"whole_spin": "singlet", "tries": 76, "path": "The lowest found. A lower one may exist.", "stages": [{"saddle_between": "the reactants' complex and the product, by descents in DFT", "imaginary_mode_cm-1": "214i", "enthalpy_over_the_free_reactants_at_298_K_kJ_mol": {"ωB97M-V": 38.5, "PW6B95-D3(BJ)": 25.7, "PBE0-D3(BJ)": 33.3, "r²SCAN-D4": 36.1, "range": "12.8 kJ/mol, 38% of their mean size", "signs": "agree"}, "of_which_zero_point_kJ_mol": 4.5, "entropy_at_298_K_J_mol_K": -150.7, "parting": ["Si–H 1.50 Å, order 0.84"], "forming": ["Mo–Si 3.53 Å, order 0.12", "Mo–H 2.36 Å, order 0.11"], "charge_on_the_first_reactants_atoms_e": 0.02, "spin_on_them": -0.06, "structure_Å": "Mo 0.00 0.00 0.00; C -3.70 1.40 0.33; H -2.86 2.10 0.22; H -3.93 1.32 1.40; H -4.58 1.84 -0.16; C -3.37 0.04 -0.27; H -3.25 0.12 -1.36; H -4.22 -0.64 -0.11; C -2.14 -0.62 0.31; C -1.54 -0.34 1.59; H -1.86 0.42 2.30; C -0.50 -1.30 1.80; H 0.11 -1.38 2.70; C -0.47 -2.18 0.67; H 0.22 -3.01 0.53; C -1.46 -1.75 -0.25; H -1.69 -2.22 -1.20; C 1.82 2.53 2.23; H 1.08 3.34 2.22; H 1.31 1.62 2.60; H 2.60 2.81 2.95; C 2.40 2.28 0.85; H 3.22 1.54 0.90; H 2.88 3.21 0.48; C 1.39 1.83 -0.18; C 0.02 2.22 -0.25; H -0.48 2.91 0.43; C -0.55 1.61 -1.42; H -1.57 1.74 -1.77; C 0.47 0.84 -2.07; H 0.37 0.29 -3.00; C 1.66 0.99 -1.30; H 2.61 0.51 -1.53; Si 2.89 -1.38 1.49; H 4.33 -1.37 1.12; H 2.66 -0.39 2.57; H 2.52 -2.73 1.99; H 2.08 -1.09 0.27"}]}, {"whole_spin": "triplet", "tries": 224, "path": "The lowest found. A lower one may exist.", "stages": [{"saddle_between": "the reactants' complex and an intermediate with both the old and the new bonds, by descents in DFT", "imaginary_mode_cm-1": "201i", "enthalpy_over_the_free_reactants_at_298_K_kJ_mol": {"ωB97M-V": 46.9, "PW6B95-D3(BJ)": 29.5, "PBE0-D3(BJ)": 30.9, "r²SCAN-D4": 30.2, "range": "17.4 kJ/mol, 51% of their mean size", "signs": "agree"}, "of_which_zero_point_kJ_mol": 7.0, "entropy_at_298_K_J_mol_K": -159.8, "parting": ["Si–H 1.60 Å, order 0.61"], "forming": ["Mo–Si 2.69 Å, order 0.53", "Mo–H 1.99 Å, order 0.32"], "charge_on_the_first_reactants_atoms_e": 0.21, "spin_on_them": 1.84, "structure_Å": "Mo 0.00 0.00 0.00; C -3.29 1.28 1.55; H -2.69 1.82 0.80; H -2.89 1.50 2.55; H -4.32 1.67 1.51; C -3.27 -0.23 1.26; H -3.75 -0.43 0.29; H -3.88 -0.75 2.02; C -1.89 -0.83 1.26; C -0.79 -0.44 2.08; H -0.79 0.36 2.82; C 0.30 -1.32 1.81; H 1.27 -1.32 2.30; C -0.14 -2.27 0.83; H 0.45 -3.09 0.41; C -1.50 -2.00 0.54; H -2.12 -2.53 -0.18; C 0.40 3.14 2.55; H 0.30 4.08 1.98; H -0.58 2.63 2.51; H 0.60 3.40 3.60; C 1.51 2.27 1.99; H 1.67 1.39 2.63; H 2.46 2.83 2.01; C 1.28 1.80 0.57; C 0.27 2.26 -0.33; H -0.52 2.98 -0.09; C 0.46 1.63 -1.60; H -0.10 1.86 -2.50; C 1.58 0.76 -1.49; H 2.00 0.15 -2.28; C 2.08 0.86 -0.15; H 2.94 0.33 0.26; Si -1.72 -0.26 -2.05; H -2.69 -1.40 -2.14; H -2.58 0.88 -1.57; H -1.37 0.12 -3.45; H -0.38 -1.05 -1.65"}]}], "rates": {"whole_spin": "singlet", "°C": [100, 200, 300, 400], "log10_rate_constant_cm3_per_molecule_and_s": {"ωB97M-V": [-19.7, -18.4, -17.5, -16.8], "PW6B95-D3(BJ)": [-17.9, -16.9, -16.3, -15.8], "PBE0-D3(BJ)": [-19.0, -17.8, -17.0, -16.4], "r²SCAN-D4": [-19.3, -18.1, -17.2, -16.6], "range": [1.8, 1.5, 1.2, 1.0]}, "ωB97M-V_log10_chance_per_collision": [-10.3, -9.0, -8.2, -7.5], "ωB97M-V_limited_at_300_°C_by": "a saddle", "ωB97M-V_tunnelling_factor_at_the_highest_saddle": [1.0, 1.0, 1.0, 1.0]}, "doubts": ["A single product has to lose its energy in collisions, so at a reactor's low pressure the rate can be far lower, or the product may fall apart in another way.", "Some of these results are doubtful; see the notes after them."], "notes_on_the_results": {"doubts": ["The singlet saddle mixes spins (⟨S²⟩ is 0.83 in ωB97M-V, for 0), so one determinant describes it poorly, and nothing was projected out.", "In DFT the triplet path stops at an intermediate, and the rest of the way wasn't followed, so a higher saddle may have been missed.", "The rate is the singlet path's, which the reactants in their lowest spins can reach only by a change of spin. That crossing wasn't calculated, and can make it far slower.", "The triplet path, which the reactants enter with no crossing, gives a log10 rate constant of -18.6 at 300 °C in ωB97M-V, which is what would remain if they never crossed on the way in."]}, "run_times": ["search over shapes, conformers and spins, with the learned potential OrbMol-v2, 2 runs (33 to 38 atoms): 263 to 635 s each on 16 vCPUs (AMD EPYC, Intel Xeon).", "ωB97X-D3(BJ) relaxations and vibrations, and single points in four functionals, in PySCF, 2 runs (33 to 38 atoms): 7,896 to 12,511 s each on 16 vCPUs (AMD EPYC).", "search over shapes, conformers and spins, with the learned potential OrbMol-v2 (5 atoms): 13 s on 4 vCPUs (Intel Xeon).", "ωB97X-D3(BJ) relaxations and vibrations, and single points in four functionals, in PySCF (5 atoms): 24 s on 4 vCPUs (AMD EPYC).", "search for a reaction's path, with the learned potential OrbMol-v2, 3 runs (38 atoms): 2,313 to 5,776 s each on 16 vCPUs (AMD EPYC, Intel Xeon).", "ωB97X-D3(BJ) single points along a path, and a saddle search from its top, in PySCF (38 atoms): 39,399 s on 16 vCPUs (Intel Xeon).", "ωB97X-D3(BJ) saddle search and vibrations, and single points in four functionals, in PySCF (38 atoms): 22,370 s on 16 vCPUs (Intel Xeon)."]}